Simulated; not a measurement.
{"material": "I-42d ZnCN₂(110) on Cmc2₁ SrBi₂Ta₂O₉(110)", "family": "junctions of semiconductors and insulators", "design": {"substrate": "SrBi2Ta2O9", "film": "ZnCN2", "fit": 1}, "method": "One abrupt interface between two stoichiometric slabs in vacuum, at 0 K, with the film strained to the substrate. Indices are on the axes of each space group's standard setting. Each crystal was relaxed beforehand in r²SCAN+rVV10 in VASP. The learned potential PET-MAD ranked its faces and endings, and with D3 chose the arrangement, and but for magnetic metals and some other magnets set the film's thinning and inner displacements and each slab's far face, which DFT holds as they are. r²SCAN+rVV10 in our DFT code (PAW, 480 eV, dipole correction) relaxed up to 6 Å on each side of the interface, and the same atoms of each slab alone, for up to three pairs of endings. The values are those of the pair with the highest work of separation less the cost of its two cuts, which is the potential's less what the bare slabs gain in DFT. Band edges are those of the unstrained bulk crystals in HSE06, plus any spin–orbit shift from r²SCAN in VASP, lined up by the atoms' potentials in each slab's middle, and followed to the interface along any field there.", "check_against_measurements": {"summary": "The valence offsets were compared with published measurements on 103 pairs, whatever face was measured, and the conduction offsets on 40, many of them derived from measured gaps. They were 0.91 and 0.93 eV off (root mean square). Half of the valence offsets were within 0.38 eV, but 19 missed by over 1 eV, and the worst by 3.9 eV. Sorted afterwards, those with a face that is said to be made neutral by a partly filled plane, or with a warning of a field, did no better than predicting no change, and those with a gap of over 6 eV were about 1.2 eV off. The work and the dipole are unchecked. About a fifth of the library was added after this comparison: most of its magnets, ordered alloys and semimetals, every crystal of over 24 atoms, and those with Pr, Nd or a noble gas.", "properties": {"valence offset": {"bar": "missed, with a mean error in a change of 0.92 eV, against a bar of 0.35 and 1.76 for predicting no change", "least_change_taken_as_resolved": "0.95 eV"}, "conduction offset": {"bar": "missed, with a mean error in a change of 0.70 eV, against a bar of 0.35 and 1.42 for predicting no change", "least_change_taken_as_resolved": "0.95 eV"}}}, "known_limit": "Our DFT code often warns that a k-mesh, which is shifted off Γ, lacks the crystal's symmetry. For 107 bulk crystals with that warning, the HSE06 gaps were within 0.1 eV of VASP's. Its effect on the slabs is untested.", "warnings": ["Only those faces of SrBi₂Ta₂O₉ that have small cells were tried, so it may have one of lower energy.", "Nothing tests how far the two crystals would react in time, or whether this interface could be grown. Other faces, endings or oxygen contents can give very different values."], "caution": "Some of these results are doubtful; see the notes after them.", "substrate": {"formula": "SrBi2Ta2O9", "space_group": "Cmc2_1", "lattice_lengths_A": [24.755, 5.533, 5.518], "face": "(110)", "cells_in_the_ending": 1, "outer_planes_before_relaxing": "O, BiO at 0.8 Å, TaO₂ at 1.3 Å, SrO₂ at 1.7 Å (the cut goes through a plane of BiO₂, and leaves it partly filled, with O)", "on_the_relaxed_bare_face": "each element's outermost atom lies at a depth of 0.0 Å for O, 0.7 Å for Bi, 1.1 Å for Ta and 1.1 Å for Sr", "hse06_gap_eV": 3.74, "r2scan_rvv10_gap_without_spin_orbit_coupling_eV": 2.9, "spin_orbit_coupling_included": true, "bare_ionisation_energy_eV": 7.17, "bare_electron_affinity_eV": 3.43}, "film": {"formula": "ZnCN2", "space_group": "I-42d", "lattice_lengths_A": [8.693, 8.693, 5.449], "face": "(110)", "cells_in_the_ending": 1, "outer_planes_before_relaxing": "N, ZnC at 0.5 Å, N₂ at 0.8 Å, ZnC at 1.1 Å", "on_the_relaxed_bare_face": "each element's outermost atom lies at a depth of 0.0 Å for N, 0.3 Å for C and 0.8 Å for Zn", "note": "The lattice lengths are the unstrained crystal's, and the bare levels the strained film's.", "hse06_gap_eV": 4.92, "r2scan_rvv10_gap_without_spin_orbit_coupling_eV": 3.79, "spin_orbit_coupling_included": true, "bare_ionisation_energy_eV": 7.35, "bare_electron_affinity_eV": 2.43}, "fit": "2 cells of ZnCN₂(110) on 1 of SrBi₂Ta₂O₉(110), with [001] along [001], in 70.0 Å² and 208 atoms; the film is strained by +3.2% and +1.3% in the plane and −2.7% along its normal", "values": {"valence_offset_eV": 1.03, "conduction_offset_eV": 2.22, "work_of_separation_J_per_m2": 0.83, "shortest_distance_across_A": 2.0, "interface_dipole_eV": 1.21, "alignment": "staggered (type II), with the lower conduction edge in SrBi₂Ta₂O₉ and the higher valence edge in ZnCN₂"}, "standard_errors": {}, "definitions": {"valence_offset_eV": "The film's valence edge less the substrate's.", "conduction_offset_eV": "The film's conduction edge less the substrate's.", "work_of_separation_J_per_m2": "The energy to part the interface into two relaxed slabs, with the film still strained.", "shortest_distance_across_A": "The shortest distance between an atom of the substrate and one of the film.", "interface_dipole_eV": "How far joining raises the film's levels against the substrate's, from where a common vacuum level puts them."}, "search": ["the learned potential PET-MAD, with D3's dispersion, relaxed 96 placings of 3 pairs of endings, and has a work of separation of 0.77 J/m² for this one", "SrBi₂Ta₂O₉ ends, before relaxing and in one cell of its face, in O, BiO at 0.8 Å, TaO₂ at 1.3 Å, SrO₂ at 1.7 Å (the cut goes through a plane of BiO₂, and leaves it partly filled, with O)", "ZnCN₂ ends, before relaxing and in one cell of its face, in N, ZnC at 0.5 Å, N₂ at 0.8 Å, ZnC at 1.1 Å"], "other_endings": ["in the same DFT with SrBi₂Ta₂O₉ ending in BiO, O at 0.4 Å, O at 0.7 Å, Ta at 1.2 Å (the cut goes through a plane of BiO₃, and leaves it partly filled, with BiO), which ranks 0.13 J/m² behind: valence offset +1.06 eV, conduction offset +2.25 eV, dipole +1.56 eV and work of separation 0.69 J/m², with a bare ionisation energy of 6.86 eV for SrBi₂Ta₂O₉ and Zn–O nearest across (its joined cell's furthest atom, of O, moved 0.84 Å; less sure, for a rearranged bare slab)", "in the same DFT with SrBi₂Ta₂O₉ ending in O, BiO at 1.0 Å, TaO₂ at 1.5 Å, SrO₂ at 1.9 Å (the cut goes through a plane of BiO₃, and leaves it partly filled, with O), which ranks 0.25 J/m² behind: valence offset +0.55 eV, conduction offset +1.73 eV, dipole +0.58 eV and work of separation 0.59 J/m², with a bare ionisation energy of 7.32 eV for SrBi₂Ta₂O₉ and Zn–O nearest across (its joined cell's furthest atom, of Zn, moved 0.51 Å)"], "bonding": "shortest distance across 2.00 Å (Zn–O, the film's atom first); contacts within 1.17 times their covalent radii and 0.7 Å of both atoms' shortest: Zn–O 4.3 per nm² at 2.00–2.05 Å, N–Ta 1.4 per nm² at 2.22 Å, N–Bi 1.4 per nm² at 2.55 Å, N–Sr 1.4 per nm² at 2.92 Å, C–Sr 1.4 per nm² at 2.94 Å", "structure": {"cell_A": [[5.518, 0.0, 0.0], [0.0, 12.683, 0.0], [0.0, 0.0, 53.76]], "symbols": "O Bi O O Ta O O Sr O Ta O O O Bi Bi O O O Ta O Sr O O Ta O O Bi O O Bi O O Ta O O Sr O Ta O O O Bi Bi O O O Ta O Sr O O Ta O O Bi O O Bi O O Ta O O Sr O Ta O O O Bi Bi O O O Ta O Sr O O Ta O O Bi O O Bi O O Ta O O Sr O Ta O O O Bi Bi O O O Ta O Sr O O Ta O O Bi O N C Zn N N Zn C N N C Zn N N Zn C N N C Zn N N Zn C N N C Zn N N Zn C N N C Zn N N Zn C N N C Zn N N Zn C N N C Zn N N Zn C N N C Zn N N Zn C N N C Zn N N Zn C N N C Zn N N Zn C N N C Zn N N Zn C N N C Zn N N Zn C N", "substrate_atoms": 112, "positions_from_the_learned_potential_A": [[4.38, 2.94, 7.39], [5.14, 12.45, 8.29], [4.4, 6.86, 8.36], [2.93, 0.79, 8.52], [3.07, 2.69, 8.61], [2.58, 4.73, 8.54], [1.07, 10.96, 9.03], [0.1, 4.7, 8.66], [3.94, 10.88, 9.02], [3.02, 6.51, 9.5], [1.33, 2.69, 9.81], [4.15, 2.89, 10.1], [2.64, 8.23, 10.15], [5.33, 9.42, 10.1], [2.52, 11.8, 10.39], [5.33, 0.38, 10.29], [1.29, 5.87, 10.58], [4.09, 5.79, 10.85], [0.13, 2.05, 11.21], [1.24, 10.32, 11.64], [2.75, 3.95, 11.79], [4.01, 10.3, 11.69], [0.15, 3.86, 12.0], [0.13, 6.03, 12.12], [0.12, 7.86, 12.22], [1.55, 1.55, 12.43], [2.53, 8.8, 12.51], [4.29, 1.6, 12.63], [1.6, 5.7, 13.37], [5.3, 11.14, 13.46], [4.36, 5.65, 13.6], [2.91, 12.07, 13.86], [2.83, 1.27, 13.93], [2.89, 3.37, 14.15], [1.3, 9.64, 14.31], [0.03, 3.32, 14.37], [4.06, 9.62, 14.42], [2.83, 5.37, 14.84], [1.41, 1.36, 15.27], [4.17, 1.33, 15.43], [2.91, 7.1, 15.58], [5.3, 8.11, 15.62], [2.55, 10.61, 15.83], [0.15, 11.62, 15.87], [1.41, 4.71, 16.02], [4.17, 4.67, 16.18], [0.07, 0.67, 16.61], [1.3, 9.1, 17.03], [2.79, 2.71, 17.08], [4.06, 9.08, 17.14], [0.13, 2.67, 17.3], [0.07, 4.77, 17.52], [0.15, 6.65, 17.59], [1.6, 0.39, 17.85], [2.55, 7.58, 17.99], [4.36, 0.34, 18.08], [1.6, 4.49, 18.77], [5.3, 9.93, 18.86], [4.36, 4.44, 19.0], [2.91, 10.86, 19.26], [2.83, 0.06, 19.33], [2.89, 2.16, 19.55], [1.3, 8.43, 19.71], [0.03, 2.11, 19.77], [4.06, 8.41, 19.82], [2.83, 4.16, 20.24], [1.41, 0.16, 20.67], [4.17, 0.12, 20.83], [2.91, 5.89, 20.98], [5.3, 6.9, 21.02], [2.55, 9.4, 21.23], [0.15, 10.41, 21.27], [1.41, 3.5, 21.42], [4.17, 3.46, 21.58], [0.07, 12.14, 22.01], [1.3, 7.89, 22.43], [2.79, 1.51, 22.48], [4.06, 7.87, 22.54], [0.13, 1.46, 22.7], [0.07, 3.56, 22.92], [0.15, 5.44, 22.99], [1.6, 11.86, 23.25], [2.55, 6.37, 23.39], [4.36, 11.81, 23.48], [1.59, 3.27, 24.15], [5.31, 8.74, 24.26], [4.32, 3.22, 24.39], [2.85, 9.64, 24.58], [2.89, 11.48, 24.7], [2.85, 0.94, 24.96], [1.26, 7.24, 25.1], [5.5, 0.94, 25.14], [4.04, 7.22, 25.18], [2.81, 2.89, 25.66], [1.37, 11.65, 26.02], [4.07, 11.5, 26.29], [2.82, 4.63, 26.39], [5.37, 5.77, 26.32], [2.6, 8.11, 26.73], [0.0, 9.24, 26.72], [1.23, 2.34, 26.74], [4.05, 2.22, 27.02], [0.25, 10.98, 27.34], [1.33, 6.58, 27.67], [2.79, 0.28, 27.91], [4.04, 6.67, 27.79], [5.42, 0.18, 28.03], [0.1, 2.21, 28.38], [5.17, 4.03, 28.81], [1.57, 10.74, 28.67], [2.73, 5.2, 28.55], [1.74, 2.08, 29.24], [2.29, 4.25, 46.37], [1.19, 4.62, 46.14], [5.46, 6.92, 45.56], [0.02, 5.04, 45.92], [1.45, 8.16, 45.7], [3.99, 3.88, 45.59], [2.59, 7.83, 45.4], [3.72, 7.58, 45.01], [3.74, 4.15, 43.53], [2.62, 3.87, 43.16], [3.97, 7.88, 43.02], [1.48, 3.52, 42.84], [0.1, 6.7, 42.88], [5.39, 4.67, 42.58], [1.21, 7.05, 42.5], [2.32, 7.36, 42.08], [5.11, 4.51, 40.59], [3.97, 4.76, 40.22], [2.6, 7.1, 40.08], [2.82, 5.07, 39.9], [4.21, 8.24, 39.78], [1.22, 3.93, 39.61], [5.35, 7.94, 39.47], [0.98, 7.69, 39.1], [0.98, 4.14, 37.6], [5.35, 3.9, 37.23], [1.22, 7.9, 37.09], [4.21, 3.58, 36.91], [2.83, 6.75, 36.8], [2.59, 4.72, 36.61], [3.98, 7.06, 36.49], [5.12, 7.31, 36.11], [2.34, 4.41, 34.64], [1.22, 4.74, 34.3], [5.38, 7.12, 34.12], [0.08, 5.11, 34.02], [1.46, 8.28, 33.78], [4.03, 3.93, 33.72], [2.6, 7.94, 33.5], [3.74, 7.66, 33.15], [3.67, 4.28, 31.76], [2.5, 4.02, 31.55], [3.97, 7.78, 31.13], [1.34, 3.69, 31.41], [0.03, 6.66, 30.78], [5.28, 4.66, 30.73], [1.21, 6.92, 30.56], [2.39, 7.04, 30.27], [5.05, 10.59, 46.37], [3.95, 10.96, 46.14], [2.7, 0.58, 45.56], [2.78, 11.38, 45.92], [4.21, 1.82, 45.7], [1.23, 10.22, 45.59], [5.35, 1.49, 45.4], [0.96, 1.24, 45.01], [0.99, 10.49, 43.53], [5.38, 10.21, 43.16], [1.21, 1.54, 43.02], [4.24, 9.87, 42.84], [2.86, 0.36, 42.88], [2.63, 11.01, 42.58], [3.97, 0.71, 42.5], [5.07, 1.02, 42.08], [2.35, 10.85, 40.59], [1.21, 11.1, 40.22], [5.36, 0.76, 40.08], [0.06, 11.42, 39.9], [1.45, 1.9, 39.78], [3.97, 10.27, 39.61], [2.59, 1.59, 39.47], [3.74, 1.35, 39.1], [3.74, 10.48, 37.6], [2.59, 10.24, 37.23], [3.97, 1.55, 37.09], [1.45, 9.92, 36.91], [0.07, 0.41, 36.8], [5.35, 11.06, 36.61], [1.22, 0.72, 36.49], [2.36, 0.97, 36.11], [5.04, 10.78, 34.62], [3.92, 11.05, 34.24], [2.61, 0.74, 34.11], [2.79, 11.4, 33.9], [4.23, 1.89, 33.8], [1.14, 10.29, 33.58], [5.35, 1.51, 33.48], [0.95, 1.17, 33.1], [0.73, 10.47, 31.59], [5.15, 10.17, 31.16], [1.24, 1.59, 31.15], [4.05, 9.79, 30.75], [2.86, 0.12, 30.82], [2.36, 10.84, 30.51], [3.86, 0.78, 30.59], [4.8, 1.5, 30.3]], "relaxed_positions_A": [[4.38, 2.94, 7.39], [5.14, 12.45, 8.29], [4.4, 6.86, 8.36], [2.93, 0.79, 8.52], [3.07, 2.69, 8.61], [2.58, 4.73, 8.54], [1.07, 10.96, 9.03], [0.1, 4.7, 8.66], [3.94, 10.88, 9.02], [3.02, 6.51, 9.5], [1.33, 2.69, 9.81], [4.15, 2.89, 10.1], [2.64, 8.23, 10.15], [5.33, 9.42, 10.1], [2.52, 11.8, 10.39], [5.33, 0.38, 10.29], [1.29, 5.87, 10.58], [4.09, 5.79, 10.85], [0.13, 2.05, 11.21], [1.24, 10.32, 11.64], [2.75, 3.95, 11.79], [4.01, 10.3, 11.69], [0.15, 3.86, 12.0], [0.13, 6.03, 12.12], [0.12, 7.86, 12.22], [1.55, 1.55, 12.43], [2.53, 8.8, 12.51], [4.29, 1.6, 12.63], [1.6, 5.7, 13.37], [5.3, 11.14, 13.46], [4.36, 5.65, 13.6], [2.91, 12.07, 13.86], [2.83, 1.27, 13.93], [2.89, 3.37, 14.15], [1.3, 9.64, 14.31], [0.03, 3.32, 14.37], [4.06, 9.62, 14.42], [2.83, 5.37, 14.84], [1.41, 1.36, 15.27], [4.17, 1.33, 15.43], [2.91, 7.1, 15.58], [5.3, 8.11, 15.62], [2.55, 10.61, 15.83], [0.15, 11.62, 15.87], [1.41, 4.71, 16.02], [4.17, 4.67, 16.18], [0.07, 0.67, 16.61], [1.3, 9.1, 17.03], [2.79, 2.71, 17.08], [4.06, 9.08, 17.14], [0.13, 2.67, 17.3], [0.07, 4.77, 17.52], [0.15, 6.65, 17.59], [1.6, 0.39, 17.85], [2.55, 7.58, 17.99], [4.36, 0.34, 18.08], [1.6, 4.49, 18.77], [5.3, 9.93, 18.86], [4.36, 4.44, 19.0], [2.91, 10.86, 19.26], [2.83, 0.06, 19.33], [2.89, 2.16, 19.55], [1.3, 8.43, 19.71], [0.03, 2.11, 19.77], [4.06, 8.41, 19.82], [2.83, 4.16, 20.24], [1.41, 0.16, 20.67], [4.17, 0.12, 20.83], [2.91, 5.89, 20.98], [5.3, 6.9, 21.02], [2.55, 9.4, 21.23], [0.15, 10.41, 21.27], [1.41, 3.5, 21.42], [4.17, 3.46, 21.58], [0.07, 12.14, 22.01], [1.3, 7.89, 22.43], [2.79, 1.51, 22.48], [4.06, 7.87, 22.54], [0.13, 1.46, 22.7], [0.07, 3.56, 22.92], [0.15, 5.44, 22.99], [1.6, 11.86, 23.25], [2.55, 6.37, 23.39], [4.36, 11.81, 23.48], [1.6, 3.27, 24.14], [5.32, 8.73, 24.25], [4.33, 3.21, 24.39], [2.85, 9.64, 24.57], [2.89, 11.48, 24.7], [2.85, 0.93, 24.97], [1.26, 7.24, 25.1], [5.5, 0.92, 25.15], [4.05, 7.21, 25.18], [2.81, 2.89, 25.65], [1.36, 11.64, 26.02], [4.07, 11.49, 26.29], [2.82, 4.63, 26.39], [5.37, 5.77, 26.32], [2.6, 8.11, 26.72], [0.02, 9.24, 26.71], [1.23, 2.33, 26.73], [4.06, 2.23, 27.01], [0.25, 10.97, 27.35], [1.33, 6.58, 27.66], [2.79, 0.28, 27.9], [4.04, 6.66, 27.78], [5.42, 0.17, 28.04], [0.11, 2.22, 28.37], [5.18, 4.03, 28.81], [1.58, 10.75, 28.66], [2.73, 5.21, 28.55], [1.74, 2.08, 29.21], [2.29, 4.25, 46.39], [1.19, 4.62, 46.15], [5.46, 6.92, 45.58], [0.02, 5.04, 45.93], [1.45, 8.16, 45.71], [3.99, 3.88, 45.61], [2.59, 7.83, 45.42], [3.72, 7.58, 45.03], [3.74, 4.15, 43.54], [2.62, 3.87, 43.18], [3.97, 7.89, 43.03], [1.48, 3.53, 42.86], [0.1, 6.7, 42.89], [5.39, 4.67, 42.6], [1.21, 7.06, 42.51], [2.32, 7.36, 42.09], [5.11, 4.51, 40.6], [3.97, 4.76, 40.23], [2.6, 7.1, 40.1], [2.82, 5.08, 39.92], [4.21, 8.25, 39.8], [1.21, 3.93, 39.62], [5.35, 7.94, 39.48], [0.98, 7.69, 39.12], [0.98, 4.15, 37.61], [5.35, 3.9, 37.24], [1.22, 7.9, 37.11], [4.21, 3.58, 36.92], [2.83, 6.75, 36.82], [2.59, 4.73, 36.63], [3.98, 7.06, 36.5], [5.11, 7.31, 36.12], [2.34, 4.41, 34.65], [1.21, 4.74, 34.3], [5.38, 7.14, 34.12], [0.08, 5.12, 34.03], [1.46, 8.29, 33.78], [4.03, 3.94, 33.74], [2.6, 7.96, 33.49], [3.74, 7.68, 33.14], [3.68, 4.3, 31.77], [2.51, 4.01, 31.56], [3.97, 7.77, 31.11], [1.35, 3.67, 31.41], [0.03, 6.66, 30.79], [5.3, 4.65, 30.74], [1.2, 6.93, 30.56], [2.37, 7.08, 30.25], [5.05, 10.59, 46.39], [3.95, 10.96, 46.15], [2.7, 0.58, 45.58], [2.78, 11.38, 45.93], [4.21, 1.82, 45.71], [1.23, 10.22, 45.61], [5.35, 1.49, 45.42], [0.96, 1.24, 45.03], [0.98, 10.49, 43.54], [5.38, 10.21, 43.18], [1.21, 1.54, 43.03], [4.24, 9.87, 42.86], [2.86, 0.36, 42.89], [2.63, 11.01, 42.6], [3.97, 0.72, 42.51], [5.07, 1.02, 42.09], [2.35, 10.85, 40.6], [1.21, 11.1, 40.23], [5.36, 0.76, 40.1], [0.06, 11.42, 39.92], [1.45, 1.91, 39.8], [3.97, 10.27, 39.62], [2.59, 1.6, 39.48], [3.74, 1.35, 39.12], [3.74, 10.49, 37.61], [2.59, 10.24, 37.24], [3.97, 1.56, 37.11], [1.45, 9.93, 36.92], [0.07, 0.41, 36.82], [5.35, 11.07, 36.63], [1.22, 0.72, 36.5], [2.36, 0.97, 36.12], [5.04, 10.78, 34.63], [3.92, 11.06, 34.24], [2.6, 0.75, 34.11], [2.79, 11.4, 33.9], [4.22, 1.9, 33.8], [1.14, 10.3, 33.59], [5.34, 1.51, 33.48], [0.94, 1.16, 33.11], [0.73, 10.48, 31.59], [5.16, 10.17, 31.15], [1.24, 1.59, 31.14], [4.06, 9.8, 30.71], [2.84, 0.13, 30.82], [2.36, 10.85, 30.51], [3.85, 0.79, 30.6], [4.79, 1.52, 30.3]], "largest_force_eV_per_A": 0.025}, "notes_on_the_results": {"warnings": ["SrBi₂Ta₂O₉'s bare levels, and so the dipole, are those of its partly filled plane, and may be far from a real surface's. So may the line-up, where the crystals hardly bond."]}, "run_times": ["structure search with the learned potential PET-MAD and D3 (208 atoms): 1,538 s on 16 vCPUs (AMD EPYC).", "r²SCAN+rVV10 potentials and edges of a bulk crystal in our DFT code, 2 runs (16 to 28 atoms): 10 to 16 s each on 16 vCPUs (AMD EPYC).", "HSE06 band edges of a bulk crystal in our DFT code (28 atoms): 33 s on 60 vCPUs (AMD EPYC).", "HSE06 band edges of a bulk crystal in our DFT code (16 atoms): 15 s on 16 vCPUs (AMD EPYC).", "r²SCAN+rVV10 relaxation of a slab in our DFT code, 7 runs (96 to 208 atoms): 64 to 875 s each on 16 vCPUs (AMD EPYC, Intel Xeon).", "r²SCAN+rVV10 single point of a slab in our DFT code, 7 runs (96 to 208 atoms): 33 to 268 s each on 16 vCPUs (AMD EPYC, Intel Xeon)."]}